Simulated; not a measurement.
{"series": "Core-level shifts of the host's atoms around a guest on a site of O next to Zn on a site of Cu in cuprite Cu₂O", "what_changes": "the guest and the charge, and with them at times the shape or the kind of site", "about": "These values are gathered from the members' own records, and the series may have further members that aren't given here. A pair of members is compared in the methods that have both. The methods disagree on it if two put it in opposite orders, each by more than any stated margin, and it's otherwise too close to tell if one is within that margin. Signs are counted likewise. A percentage is null where the mean size is within the margin. Agreement between methods doesn't show that they're right.", "quantities": [{"quantity": "the Cu 2p shift of the defect's own Cu, or else of the one whose bonds it changes most, or if our count of bonds finds none, of the one within 5.5 Å that has the largest initial-state shift, against its own site in the perfect crystal (or, if it's on none, the mean of the sites), in eV", "methods_and_checks": ["Each is a ΔSCF shift in VASP, with a whole core hole, on r²SCAN's structure in a cell of 120 sites, and is positive for a higher binding energy. A small v is a vacancy. This method missed its lab check: r²SCAN's shifts of hosts' atoms were a mean 56% off those measured for the same bonds at surfaces, at interfaces and in films, mostly too large at charged defects and too small at neutral ones, and its shifts of guests were 89% off. That of Si–H in silicon had the wrong sign, and no metal's line was checked."], "members": [{"member": "Cl_O–Zn_Cu(0)", "note": "The Cu is on or near a site of its own, 1.7 Å from the nearest part of the defect, and has 1 O at 1.93 Å, 1 Zn at 2.36 Å, 2 Cu at 2.47 to 2.58 Å and 1 Cl at 2.51 Å. Another Cu's initial-state shift in r²SCAN is the other way, +0.53 eV against this one's -0.29.", "r²SCAN": -0.13, "HSE06": -0.15, "PBEsol": -0.11}, {"member": "N_O–Zn_Cu(0)", "note": "The Cu is on or near a site of its own, 1.8 Å from the nearest part of the defect, and has 1 N at 1.82 Å and 1 O at 1.86 Å.", "r²SCAN": -0.05, "HSE06": -0.13, "PBEsol": -0.01}], "agreement": {"margin": 0.1, "all methods": {"on_each_member's_sign": {"agree": 1, "disagree": 0, "too_close_to_tell": 1}, "on_each_pair's_order": {"agree": 0, "disagree": 0, "too_close_to_tell": 1}}, "HSE06 against r²SCAN": {"on_each_member's_sign": {"agree": 1, "disagree": 0, "too_close_to_tell": 1}, "on_each_pair's_order": {"agree": 0, "disagree": 0, "too_close_to_tell": 1}, "mean_difference": -0.05, "mean_absolute_difference_as_percent_of_the_mean_size": null, "mean_absolute_difference_in_changes_between_members_as_percent_of_their_mean_size": null}, "PBEsol against r²SCAN": {"on_each_member's_sign": {"agree": 1, "disagree": 0, "too_close_to_tell": 1}, "on_each_pair's_order": {"agree": 0, "disagree": 0, "too_close_to_tell": 1}, "mean_difference": 0.03, "mean_absolute_difference_as_percent_of_the_mean_size": null, "mean_absolute_difference_in_changes_between_members_as_percent_of_their_mean_size": null}}}]}